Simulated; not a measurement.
{"series": "Adsorption of the methylaluminium chlorides on GaN(10-10), with one NH₂ on each top Ga and one H on each top N", "what_changes": "the number of Cl", "about": "These values are gathered from the members' own records, and the series may have further members that aren't given here. A pair of members is compared in the methods that have both. The methods disagree on it if two put it in opposite orders, each by more than any stated margin, and it's otherwise too close to tell if one is within that margin. Signs are counted likewise. A percentage is null where the mean size is within the margin. Agreement between methods doesn't show that they're right.", "quantities": [{"quantity": "adsorption energy, in eV", "methods_and_checks": ["Plane-wave PAW DFT, with one adsorbate in a periodic slab's cell. A learned potential proposed the poses, r²SCAN+rVV10 relaxed the best, and the other functionals took its lowest structure, which they relaxed again on metals and left as it was elsewhere, so another form may be lower in them. Each value is for the lowest structure found in which the adsorbate stays whole, counted from the clean slab and the free adsorbate, and is negative for binding. A member that reacted in every start, or in effect in its lowest structure, is missing. Reactions weren't searched for and no barrier was calculated, so a member with no remark on a lower product may be only metastable too. Members can also differ in their cell, as each one's coverage shows, and unlike surfaces in their slab's thickness and in how fully they're ended."], "members": [{"member": "AlMe3", "note": "1.0 per nm²; Al bonded to the surface's N at 2.02 Å; counted from the monomer, though its vapour can be largely dimers; its class is unchecked against measurements", "r²SCAN+rVV10": -1.58, "rev-vdW-DF2": -1.32, "RPBE-D3": -1.39, "HSE06-D3": -1.63, "ωB97M-V": -1.57}, {"member": "AlMe2Cl", "note": "1.0 per nm²; Al bonded to the surface's N at 1.97 Å, hydrogen-bonded; counted from the monomer, though its vapour can be largely dimers; its class is unchecked against measurements", "r²SCAN+rVV10": -1.99, "rev-vdW-DF2": -1.73, "RPBE-D3": -1.8, "HSE06-D3": -2.08, "ωB97M-V": -1.99}, {"member": "AlCl3", "note": "1.0 per nm²; Al bonded to the surface's N at 1.95 Å, hydrogen-bonded; counted from the monomer, though its vapour can be largely dimers; its class is unchecked against measurements", "r²SCAN+rVV10": -2.82, "rev-vdW-DF2": -2.5, "RPBE-D3": -2.52, "HSE06-D3": -3.0, "ωB97M-V": -2.84}], "agreement": {"margin": 0.05, "all methods": {"on_each_member's_sign": {"agree": 3, "disagree": 0}, "on_each_pair's_order": {"agree": 3, "disagree": 0}}, "rev-vdW-DF2 against r²SCAN+rVV10": {"on_each_member's_sign": {"agree": 3, "disagree": 0}, "on_each_pair's_order": {"agree": 3, "disagree": 0}, "mean_difference": 0.28, "mean_absolute_difference_as_percent_of_the_mean_size": 13.1, "mean_absolute_difference_in_changes_between_members_as_percent_of_their_mean_size": 4.8}, "RPBE-D3 against r²SCAN+rVV10": {"on_each_member's_sign": {"agree": 3, "disagree": 0}, "on_each_pair's_order": {"agree": 3, "disagree": 0}, "mean_difference": 0.227, "mean_absolute_difference_as_percent_of_the_mean_size": 10.6, "mean_absolute_difference_in_changes_between_members_as_percent_of_their_mean_size": 8.9}, "HSE06-D3 against r²SCAN+rVV10": {"on_each_member's_sign": {"agree": 3, "disagree": 0}, "on_each_pair's_order": {"agree": 3, "disagree": 0}, "mean_difference": -0.107, "mean_absolute_difference_as_percent_of_the_mean_size": 5.0, "mean_absolute_difference_in_changes_between_members_as_percent_of_their_mean_size": 10.5}, "ωB97M-V against r²SCAN+rVV10": {"on_each_member's_sign": {"agree": 3, "disagree": 0}, "on_each_pair's_order": {"agree": 3, "disagree": 0}, "mean_difference": -0.00333, "mean_absolute_difference_as_percent_of_the_mean_size": 0.5, "mean_absolute_difference_in_changes_between_members_as_percent_of_their_mean_size": 2.4}}}]}